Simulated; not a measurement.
{"formula": "Ba3ScP3", "space_group": "Pnma", "property": "orbital make-up of the electronic states", "method": {"name": "r²SCAN+rVV10, with Löwdin's projections of the states", "program": "our DFT code", "known_error": "In our tests on 61 crystals, our DFT code and VASP agreed within 0.05 eV on a centre and 1 point on a share nine times in ten, but another choice of orbitals often changes a share by 10 to 60% of itself, and typically moves a centre by 0.1 eV, or by 0.3 for an early metal's d and 0.7 for a metal's p."}, "notes": ["Our DFT code projects the states on free atoms' orbitals, made orthogonal by Löwdin's method, and our own script averages over energy, so counts and shares are approximate.", "A shell's centre is the mean energy of the middle 80% of its filled states, over all its element's atoms, and its marks are the means around their 10% and 90% points. Its count includes its share of the bonds, so a formally empty shell has one too.", "Energies are from the valence-band top, and states are counted down to −17 eV. A shell may have gaps between its marks, so its centre is a mean and needn't be a level. Weight in a distant band can pull a mark far out, and the centre too.", "The shares of the highest filled and the lowest empty state are means over any states that are degenerate with them. Those within 0.3 eV can differ, since a flatter band nearby can outweigh that state.", "The rest of the states lies in shells that aren't named, such as most elements' outer s, or in no orbital, as between the atoms. Most metals' empty p shells aren't projected on, so their neighbours' counts and shares take in part of that weight.", "The empty d shell of Ba is projected on for the shares, and not for the counts.", "The d shells of Ba and Sc are wide enough to take in part of the neighbours' states, so their weight in the filled states can be too high.", "These states are calculated without spin–orbit coupling, which would split Ba 5p.", "The remaining notes are on the crystal's structure and ground state.", "The gap in r²SCAN+rVV10 is typically 20 to 30% too narrow, by our tests."], "structure": {"cell": {"a": 13.378, "b": 4.563, "c": 14.468}, "sites": [["Ba", "4c", 0.0808, 0.25, 0.1007], ["Ba", "4c", 0.2698, 0.25, 0.2966], ["Ba", "4c", 0.3561, 0.25, 0.9981], ["Sc", "4c", 0.051, 0.25, 0.705], ["P", "4c", 0.0317, 0.25, 0.3462], ["P", "4c", 0.0903, 0.25, 0.8781], ["P", "4c", 0.2266, 0.25, 0.6315]], "relaxed_in": "r²SCAN+rVV10", "starting_structure": "a guess, made by putting other elements into another crystal's structure, and relaxing or resizing it with learned potentials"}, "values": {"filled_shells": {"Ba 5p": {"electrons_per_atom": 6.0, "centre_eV": -12.77, "lower_mark_eV": -13.2, "upper_mark_eV": -12.1}, "Sc 3d": {"electrons_per_atom": 1.7, "centre_eV": null, "lower_mark_eV": null, "upper_mark_eV": -0.4}, "P 3p": {"electrons_per_atom": 4.7, "centre_eV": -0.97, "lower_mark_eV": -2.0, "upper_mark_eV": -0.3}}, "shares_within_0.3_eV_of_the_valence_band_top_percent": {"P 3p": 74, "Ba 5d": 15, "Sc 3d": 6, "the rest": 5}, "shares_within_0.3_eV_of_the_conduction_band_bottom_percent": {"Ba 5d": 64, "Sc 3d": 26, "P 3p": 4, "the rest": 6}, "shares_of_the_highest_filled_state_percent": {"P 3p": 79, "Ba 5d": 15, "Sc 3d": 1, "the rest": 6}, "shares_of_the_lowest_empty_state_percent": {"Ba 5d": 66, "Sc 3d": 27, "P 3p": 1, "the rest": 6}}, "ground_state": {"method": "r²SCAN+rVV10", "program": "our DFT code", "energy_above_hull_meV_per_atom": 0, "magnetic_order": "none"}, "notes_on_the_results": {"notes": ["Part of Sc 3d lies far down, among the s bands, which pull its lower mark down to −6.0 eV, and can pull its centre too, which comes out at −1.27 eV, so neither is given as a value.", "The highest energy at which Ba 5p holds most of the states is −12.33 eV, and the next band begins 3.25 eV above that."]}, "run_times": {"this_property": ["Our DFT code, r²SCAN+rVV10 single point with density of states, 2 runs (28 atoms, 54 k-points, 240-point k-mesh for the density of states): 1.7 to 1.8 min each on 16 vCPUs (AMD EPYC).", "Of these, the runs added for the analysis of the shells (methods run: r²SCAN+rVV10) used 28 vCPU-minutes.", "Of these, the runs added for the analysis of the band edges (methods run: r²SCAN+rVV10) used 27 vCPU-minutes.", "A calculation may also rest on runs that weren't added for it."]}}